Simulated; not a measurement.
{"formula": "Sc3NTe3", "space_group": "P2_1/c", "property": "orbital make-up of the electronic states", "method": {"name": "r²SCAN, with Löwdin's projections of the states", "program": "our DFT code", "known_error": "In our tests on 61 crystals, our DFT code and VASP agreed within 0.05 eV on a centre and 1 point on a share nine times in ten, but another choice of orbitals often changes a share by 10 to 60% of itself, and typically moves a centre by 0.1 eV, or by 0.3 for an early metal's d and 0.7 for a metal's p."}, "notes": ["Our DFT code projects the states on free atoms' orbitals, made orthogonal by Löwdin's method, and our own script averages over energy, so counts and shares are approximate.", "A shell's centre is the mean energy of the middle 80% of its filled states, over all its element's atoms, and its marks are the means around their 10% and 90% points. Its count includes its share of the bonds, so a formally empty shell has one too.", "What a shell has below the lowest energy that is counted, as in the 2s bands of N, O and F, is left out, so its count can be short.", "Energies are from the valence-band top, and states are counted down to −12 eV, or −17 for Te 5s. A shell may have gaps between its marks, so its centre is a mean and needn't be a level. Weight in a distant band can pull a mark far out, and the centre too.", "The shares of the highest filled and the lowest empty state are means over any states that are degenerate with them. Those within 0.3 eV can differ, since a flatter band nearby can outweigh that state.", "The rest of the states lies in shells that aren't named, such as most elements' outer s, or in no orbital, as between the atoms. Most metals' empty p shells aren't projected on, so their neighbours' counts and shares take in part of that weight.", "The d shell of Sc is wide enough to take in part of the neighbours' states, so its weight in the filled states can be too high.", "These states are calculated without spin–orbit coupling, which would split Te 5p.", "The remaining notes are on the crystal's structure and ground state.", "With spin–orbit coupling a gap in r²SCAN is usually too narrow, so it needn't be nearer the real one than the gap without."], "caution": "The crystal's structure or ground state is in some doubt; see the notes after the results.", "structure": {"cell": {"a": 7.679, "b": 11.37, "c": 8.217, "beta": 108.58}, "sites": [["Sc", "4e", 0.0963, 0.0227, 0.3664], ["Sc", "4e", 0.2636, 0.7085, 0.1417], ["Sc", "4e", 0.3378, 0.0836, 0.7915], ["N", "4e", 0.1739, 0.5357, 0.1207], ["Te", "4e", 0.0096, 0.2339, 0.6944], ["Te", "4e", 0.2777, 0.5192, 0.5924], ["Te", "4e", 0.4528, 0.2007, 0.523]], "relaxed_in": "r²SCAN", "starting_structure": "a guess, made by putting other elements into another crystal's structure, and relaxing or resizing it with learned potentials"}, "values": {"filled_shells": {"Sc 3d": {"electrons_per_atom": 1.6, "centre_eV": -2.9, "lower_mark_eV": -6.4, "upper_mark_eV": -1.2}, "N 2p": {"electrons_per_atom": 4.2, "centre_eV": -3.54, "lower_mark_eV": -4.6, "upper_mark_eV": -2.2}, "Te 5s": {"electrons_per_atom": 1.8, "centre_eV": -11.01, "lower_mark_eV": -11.7, "upper_mark_eV": -9.8}, "Te 5p": {"electrons_per_atom": 4.7, "centre_eV": -2.55, "lower_mark_eV": -4.4, "upper_mark_eV": -1.0}}, "shares_within_0.3_eV_of_the_valence_band_top_percent": {"Te 5p": 80, "Sc 3d": 14, "N 2p": 2, "the rest": 4}, "shares_within_0.3_eV_of_the_conduction_band_bottom_percent": {"Sc 3d": 88, "Te 5p": 5, "N 2p": 1, "the rest": 6}, "shares_of_the_highest_filled_state_percent": {"Te 5p": 84, "Sc 3d": 10, "N 2p": 2, "the rest": 4}, "shares_of_the_lowest_empty_state_percent": {"Sc 3d": 88, "Te 5p": 6, "N 2p": 1, "the rest": 4}}, "ground_state": {"method": "r²SCAN", "program": "our DFT code", "energy_above_hull_meV_per_atom": 80, "magnetic_order": "none"}, "notes_on_the_results": {"notes": ["The remaining notes are on the crystal's structure and ground state.", "The ground state's band edges weren't searched for again with spin–orbit coupling, so its gap with that may be too wide.", "Without spin–orbit coupling, a narrow gap in r²SCAN of a compound of Sb, Te, Hg or Tl can be too wide as well as too narrow."]}, "run_times": {"this_property": ["Our DFT code, r²SCAN single point with density of states (28 atoms, 48 k-points, 280-point k-mesh for the density of states): 1.7 min on 16 vCPUs (AMD EPYC)."]}}